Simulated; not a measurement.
{"material": "Im-3m Cs(110) on Pna2₁ ZnGeN₂(010)", "family": "metals on semiconductors and insulators", "design": {"substrate": "ZnGeN2", "film": "Cs", "fit": 1}, "method": "One abrupt interface between two stoichiometric slabs in vacuum, at 0 K, with the film strained to the substrate. Indices are on the axes of each space group's standard setting. Each crystal was relaxed beforehand in r²SCAN+rVV10 in VASP. The learned potential PET-MAD ranked its faces and endings, and with D3 chose the arrangement, and but for magnetic metals and some other magnets set the film's thinning and inner displacements and each slab's far face, which DFT holds as they are. r²SCAN+rVV10 in our DFT code (PAW, 480 eV, dipole correction) relaxed up to 6 Å on each side of the interface, and the same atoms of each slab alone, for up to three pairs of endings. The values are those of the pair with the highest work of separation less the cost of its two cuts, which is the potential's. Band edges are those of the unstrained bulk crystals in HSE06, plus any spin–orbit shift from r²SCAN in VASP, lined up by the atoms' potentials in each slab's middle, and followed to the interface along any field there.", "check_against_measurements": {"summary": "The barriers were compared with published measurements on 249 pairs, whatever face was measured and with a pair's two barriers related by its measured gap, and were 0.45 eV off for electrons and 0.53 for holes (root mean square), with the largest misses on wide gaps. Their differences between two substrates under one metal beat predicting none, though for electrons only narrowly without the gaps of over 5 eV, but those between two metals on one substrate didn't: they were 0.44 eV off against 0.38, though 70% of those measured at 0.2 eV or more had the right sign. The works were compared with those of 62 pairs, mostly from liquid drops on ceramics or glass and then raised by 28% (the median by which the solid metals' calculated surface energies exceed their liquids' measured surface tensions), and were 0.76 J/m² too high on average, most of all on nitrides, SiC and diamond, and their differences were worse than predicting none (1.04 against 0.54 J/m²). The dipole is unchecked. Where two metals' barriers were calculated to differ by 0.65 eV or more, the measured difference was typically a third of that, so a ranking of metals is the calculation's, and may not hold in real contacts. The 25 electron barriers that were calculated at 0.6 eV or less, with 1.5 eV or more for holes, were 0.5 eV too low on average. About a fifth of the library was added after this comparison: most of its magnets, ordered alloys and semimetals, every crystal of over 24 atoms, and those with Pr, Nd or a noble gas. Eleven electron barriers with those metals, seven of them Cr's, were then 0.77 eV off, or 0.43 without Cr on BN, which was 2.2 eV too low. Three more were stopped unfinished.", "properties": {"electron barrier": {"bar": "missed, with an error in a change of substrate of 0.63 eV, against a bar of 0.40 and 1.31 for predicting no change", "least_change_taken_as_resolved": "0.65 eV"}, "hole barrier": {"bar": "missed, with an error in a change of substrate of 0.80 eV, against a bar of 0.40 and 1.71 for predicting no change", "least_change_taken_as_resolved": "0.8 eV"}}, "failed": {"a barrier's change between two metals on one substrate": "an error of 0.44 eV, against a bar of 0.40 and 0.38 for predicting no change", "work of separation": "an error in a change of 1.04 J/m², against a bar of 0.45 and 0.54 for predicting no change"}}, "known_limit": "Against measurements of liquid metals on crystals with a gap, this method's works of separation did worse than predicting no change. They are those of ideal, clean faces, and can be many times the measured ones, above all on diamond, SiC and nitrides. Where a line on other endings gives only their values, their warnings weren't printed. Such an ending may have a field, charge in its bands, next to no gap or rearranged atoms, as about half of those in a test of junctions did.", "warnings": ["Nothing tests whether the two crystals would react, or whether this interface could be grown. Other faces, endings or oxygen contents can give very different values."], "caution": "Some of these results are doubtful; see the notes after them.", "substrate": {"formula": "ZnGeN2", "space_group": "Pna2_1", "lattice_lengths_A": [5.439, 6.42, 5.182], "face": "(010)", "cells_in_the_ending": 1, "outer_planes_before_relaxing": "ZnGeN₂, ZnGeN₂ at 1.7 Å", "hse06_gap_eV": 3.26, "r2scan_rvv10_gap_without_spin_orbit_coupling_eV": 2.27, "spin_orbit_coupling_included": true, "bare_ionisation_energy_eV": 6.92, "bare_electron_affinity_eV": 3.66}, "film": {"formula": "Cs", "space_group": "Im-3m", "lattice_lengths_A": [6.161, 6.161, 6.161], "face": "(110)", "cells_in_the_ending": 1, "outer_planes_before_relaxing": "Cs, Cs at 4.4 Å", "note": "The lattice lengths are the unstrained crystal's, and the bare levels the strained film's.", "bare_work_function_eV": 2.06}, "fit": "3 cells of Cs(110) on 3 of ZnGeN₂(010), with [1-1-1] along [100], in 84.6 Å² and 153 atoms; the film is strained by +3.0% and +1.9% in the plane and −1.4% along its normal", "values": {"electron_barrier_eV": 1.19, "hole_barrier_eV": 2.07, "work_of_separation_J_per_m2": 0.89, "shortest_distance_across_A": 2.85, "interface_dipole_eV": -2.79}, "standard_errors": {"work_of_separation_J_per_m2": 0.04, "electron_barrier_eV": 0.32, "hole_barrier_eV": 0.32, "interface_dipole_eV": 0.3, "shortest_distance_across_A": 0.08}, "definitions": {"electron_barrier_eV": "The substrate's conduction edge less the Fermi level.", "hole_barrier_eV": "The Fermi level less the substrate's valence edge.", "work_of_separation_J_per_m2": "The energy to part the interface into two relaxed slabs, with the film still strained.", "shortest_distance_across_A": "The shortest distance between an atom of the substrate and one of the film.", "interface_dipole_eV": "How far joining raises the film's levels against the substrate's, from where a common vacuum level puts them.", "standard_errors": "Rough allowances for tied endings, a field in a slab, charge in r²SCAN's bands or a semimetal's gap on the k-mesh. They aren't statistical, and leave out the method's own error."}, "search": ["the learned potential PET-MAD, with D3's dispersion, relaxed 32 placings of 2 pairs of endings, and has a work of separation of 0.98 J/m² for this one", "ZnGeN₂ ends, before relaxing and in one cell of its face, in ZnGeN₂, ZnGeN₂ at 1.7 Å"], "other_endings": ["in the same DFT with ZnGeN₂ ending in another arrangement of the same planes, which ranks 0.02 J/m² behind: electron barrier 0.55 eV, hole barrier 2.72 eV, dipole −2.19 eV and work of separation 0.82 J/m² (its joined cell's furthest atom, of Cs, moved 2.24 Å; less sure, for a rearranged joined cell)", "another pair of endings ties with the first, in this ranking or in the potential's alone, so its values could have come first"], "bonding": "shortest distance across 2.85 Å (Cs–N, the film's atom first); contacts within 1.17 times their covalent radii and 0.7 Å of both atoms' shortest: Cs–N 7.1 per nm² at 2.85–3.52 Å, Cs–Zn 3.5 per nm² at 3.15–3.28 Å, Cs–Ge 1.2 per nm² at 3.46 Å", "structure": {"cell_A": [[0.0, 5.439, 0.0], [-15.546, 0.0, 0.0], [0.0, 0.0, 43.2]], "symbols": "N Zn Ge N N Ge Zn N N Zn Ge N N Ge Zn N N Zn Ge N N Ge Zn N N Zn Ge N N Ge Zn N N Zn Ge N N Ge Zn N N Zn Ge N N Ge Zn N N Zn Ge N N Ge Zn N N Zn Ge N N Ge Zn N N Zn Ge N N Ge Zn N N Zn Ge N N Ge Zn N N Zn Ge N N Ge Zn N N Zn Ge N N Ge Zn N N Zn Ge N N Ge Zn N N Zn Ge N N Ge Zn N N Zn Ge N N Ge Zn N N Zn Ge N N Ge Zn N N Zn Ge N N Ge Zn N N Zn Ge N N Ge Zn N Cs Cs Cs Cs Cs Cs Cs Cs Cs", "substrate_atoms": 144, "positions_from_the_learned_potential_A": [[-9.66, 3.04, 6.66], [-10.48, 4.74, 6.98], [-7.99, 3.3, 7.07], [-7.2, 4.91, 6.91], [-7.19, 2.18, 8.28], [-7.78, 0.43, 8.39], [-10.37, 2.22, 8.34], [-9.64, 0.35, 8.49], [-7.05, 5.09, 9.92], [-7.78, 3.19, 10.04], [-5.19, 5.02, 10.02], [-9.81, 3.24, 10.1], [-9.8, 0.53, 11.51], [-5.18, 2.3, 11.61], [-7.77, 0.45, 11.62], [-7.04, 2.36, 11.71], [-9.63, 3.08, 13.12], [-10.36, 4.99, 13.21], [-7.77, 3.14, 13.22], [-7.21, 4.91, 13.32], [-7.21, 2.19, 14.72], [-7.77, 0.42, 14.82], [-10.36, 2.27, 14.83], [-9.63, 0.36, 14.92], [-7.04, 5.08, 16.33], [-7.77, 3.17, 16.42], [-5.18, 5.02, 16.43], [-9.8, 3.25, 16.53], [-9.8, 0.53, 17.93], [-5.18, 2.3, 18.03], [-7.77, 0.45, 18.04], [-7.04, 2.36, 18.13], [-9.63, 3.08, 19.54], [-10.34, 4.98, 19.64], [-7.77, 3.13, 19.64], [-7.21, 4.91, 19.72], [-7.22, 2.2, 21.15], [-7.78, 0.42, 21.21], [-10.34, 2.28, 21.28], [-9.64, 0.36, 21.34], [-7.06, 5.09, 22.74], [-7.79, 3.21, 22.91], [-5.2, 5.03, 22.9], [-9.83, 3.24, 22.99], [-9.83, 0.51, 24.4], [-5.26, 2.32, 24.59], [-7.94, 0.8, 24.12], [-7.07, 2.39, 24.59], [-4.48, 3.04, 6.66], [-5.3, 4.74, 6.98], [-2.81, 3.3, 7.07], [-2.02, 4.91, 6.91], [-2.01, 2.18, 8.28], [-2.6, 0.43, 8.39], [-5.19, 2.22, 8.34], [-4.46, 0.35, 8.49], [-1.87, 5.09, 9.92], [-2.6, 3.19, 10.04], [-0.01, 5.02, 10.02], [-4.63, 3.24, 10.1], [-4.62, 0.53, 11.51], [-0.0, 2.3, 11.61], [-2.59, 0.45, 11.62], [-1.86, 2.36, 11.71], [-4.45, 3.08, 13.12], [-5.18, 4.99, 13.21], [-2.59, 3.14, 13.22], [-2.03, 4.91, 13.32], [-2.03, 2.19, 14.72], [-2.59, 0.42, 14.82], [-5.18, 2.27, 14.83], [-4.45, 0.36, 14.92], [-1.86, 5.08, 16.33], [-2.59, 3.17, 16.42], [-0.0, 5.02, 16.43], [-4.62, 3.25, 16.53], [-4.62, 0.53, 17.93], [-0.0, 2.3, 18.03], [-2.59, 0.45, 18.04], [-1.86, 2.36, 18.13], [-4.45, 3.08, 19.54], [-5.19, 4.99, 19.64], [-2.6, 3.14, 19.63], [-2.03, 4.91, 19.72], [-2.03, 2.2, 21.15], [-2.61, 0.42, 21.19], [-5.2, 2.28, 21.28], [-4.46, 0.36, 21.34], [-1.85, 5.1, 22.73], [-2.66, 3.25, 22.86], [-15.54, 5.0, 22.82], [-4.64, 3.26, 22.99], [-4.61, 0.54, 24.38], [-0.17, 2.14, 24.15], [-2.76, 0.81, 24.08], [-1.84, 2.42, 24.6], [-14.84, 3.04, 6.66], [-0.12, 4.74, 6.98], [-13.17, 3.3, 7.07], [-12.38, 4.91, 6.91], [-12.38, 2.18, 8.28], [-12.97, 0.43, 8.39], [-0.0, 2.22, 8.34], [-14.82, 0.35, 8.49], [-12.23, 5.09, 9.92], [-12.96, 3.19, 10.04], [-10.37, 5.02, 10.02], [-14.99, 3.24, 10.1], [-14.98, 0.53, 11.51], [-10.36, 2.3, 11.61], [-12.95, 0.45, 11.62], [-12.22, 2.36, 11.71], [-14.82, 3.08, 13.12], [-15.54, 4.99, 13.21], [-12.95, 3.14, 13.22], [-12.39, 4.91, 13.32], [-12.39, 2.19, 14.72], [-12.95, 0.42, 14.82], [-15.54, 2.27, 14.83], [-14.82, 0.36, 14.92], [-12.22, 5.08, 16.33], [-12.95, 3.17, 16.42], [-10.36, 5.02, 16.43], [-14.98, 3.25, 16.53], [-14.98, 0.53, 17.93], [-10.36, 2.3, 18.03], [-12.95, 0.45, 18.04], [-12.22, 2.36, 18.13], [-14.82, 3.08, 19.54], [-15.55, 4.98, 19.61], [-12.95, 3.13, 19.64], [-12.39, 4.9, 19.7], [-12.4, 2.19, 21.14], [-12.93, 0.41, 21.18], [-0.0, 2.23, 21.18], [-14.81, 0.35, 21.31], [-12.22, 5.08, 22.71], [-12.86, 3.19, 22.9], [-10.34, 5.02, 22.89], [-14.94, 3.25, 22.94], [-14.95, 0.52, 24.31], [-10.41, 2.32, 24.64], [-13.04, 0.82, 24.03], [-12.27, 2.41, 24.63], [-12.82, 1.85, 36.54], [-15.41, 3.67, 32.25], [-12.29, 4.59, 26.55], [-2.46, 0.04, 36.54], [-5.04, 1.85, 32.25], [-2.84, 4.27, 26.58], [-7.64, 3.67, 36.54], [-10.23, 0.04, 32.25], [-8.03, 4.15, 26.6]], "relaxed_positions_A": [[-9.66, 3.04, 6.66], [-10.48, 4.74, 6.98], [-7.99, 3.3, 7.07], [-7.2, 4.91, 6.91], [-7.19, 2.18, 8.28], [-7.78, 0.43, 8.39], [-10.37, 2.22, 8.34], [-9.64, 0.35, 8.49], [-7.05, 5.09, 9.92], [-7.78, 3.19, 10.04], [-5.19, 5.02, 10.02], [-9.81, 3.24, 10.1], [-9.8, 0.53, 11.51], [-5.18, 2.3, 11.61], [-7.77, 0.45, 11.62], [-7.04, 2.36, 11.71], [-9.63, 3.08, 13.12], [-10.36, 4.99, 13.21], [-7.77, 3.14, 13.22], [-7.21, 4.91, 13.32], [-7.21, 2.19, 14.72], [-7.77, 0.42, 14.82], [-10.36, 2.27, 14.83], [-9.63, 0.36, 14.92], [-7.04, 5.08, 16.33], [-7.77, 3.17, 16.42], [-5.18, 5.02, 16.43], [-9.8, 3.25, 16.53], [-9.8, 0.53, 17.93], [-5.18, 2.3, 18.03], [-7.77, 0.45, 18.04], [-7.04, 2.36, 18.13], [-9.63, 3.08, 19.54], [-10.35, 4.98, 19.65], [-7.78, 3.14, 19.64], [-7.21, 4.91, 19.73], [-7.22, 2.21, 21.16], [-7.79, 0.43, 21.22], [-10.35, 2.28, 21.32], [-9.64, 0.36, 21.35], [-7.05, 5.1, 22.75], [-7.83, 3.24, 22.91], [-5.2, 5.02, 22.87], [-9.84, 3.24, 23.01], [-9.84, 0.5, 24.42], [-5.3, 2.23, 24.4], [-7.97, 0.79, 24.15], [-7.06, 2.4, 24.58], [-4.48, 3.04, 6.66], [-5.3, 4.74, 6.98], [-2.81, 3.3, 7.07], [-2.02, 4.91, 6.91], [-2.01, 2.18, 8.28], [-2.6, 0.43, 8.39], [-5.19, 2.22, 8.34], [-4.46, 0.35, 8.49], [-1.87, 5.09, 9.92], [-2.6, 3.19, 10.04], [-0.01, 5.02, 10.02], [-4.63, 3.24, 10.1], [-4.62, 0.53, 11.51], [-0.0, 2.3, 11.61], [-2.59, 0.45, 11.62], [-1.86, 2.36, 11.71], [-4.45, 3.08, 13.12], [-5.18, 4.99, 13.21], [-2.59, 3.14, 13.22], [-2.03, 4.91, 13.32], [-2.03, 2.19, 14.72], [-2.59, 0.42, 14.82], [-5.18, 2.27, 14.83], [-4.45, 0.36, 14.92], [-1.86, 5.08, 16.33], [-2.59, 3.17, 16.42], [-0.0, 5.02, 16.43], [-4.62, 3.25, 16.53], [-4.62, 0.53, 17.93], [-0.0, 2.3, 18.03], [-2.59, 0.45, 18.04], [-1.86, 2.36, 18.13], [-4.45, 3.08, 19.54], [-5.19, 4.98, 19.63], [-2.59, 3.14, 19.64], [-2.03, 4.91, 19.72], [-2.03, 2.2, 21.15], [-2.6, 0.43, 21.2], [-5.2, 2.26, 21.24], [-4.45, 0.36, 21.34], [-1.85, 5.1, 22.73], [-2.6, 3.24, 22.88], [-15.53, 5.01, 22.83], [-4.6, 3.25, 22.97], [-4.58, 0.51, 24.37], [-0.16, 2.16, 24.17], [-2.7, 0.8, 24.12], [-1.84, 2.45, 24.62], [-14.84, 3.04, 6.66], [-0.12, 4.74, 6.98], [-13.17, 3.3, 7.07], [-12.38, 4.91, 6.91], [-12.38, 2.18, 8.28], [-12.97, 0.43, 8.39], [-0.0, 2.22, 8.34], [-14.82, 0.35, 8.49], [-12.23, 5.09, 9.92], [-12.96, 3.19, 10.04], [-10.37, 5.02, 10.02], [-14.99, 3.24, 10.1], [-14.98, 0.53, 11.51], [-10.36, 2.3, 11.61], [-12.95, 0.45, 11.62], [-12.22, 2.36, 11.71], [-14.82, 3.08, 13.12], [-15.54, 4.99, 13.21], [-12.95, 3.14, 13.22], [-12.39, 4.91, 13.32], [-12.39, 2.19, 14.72], [-12.95, 0.42, 14.82], [-15.54, 2.27, 14.83], [-14.82, 0.36, 14.92], [-12.22, 5.08, 16.33], [-12.95, 3.17, 16.42], [-10.36, 5.02, 16.43], [-14.98, 3.25, 16.53], [-14.98, 0.53, 17.93], [-10.36, 2.3, 18.03], [-12.95, 0.45, 18.04], [-12.22, 2.36, 18.13], [-14.82, 3.08, 19.54], [-15.54, 4.98, 19.62], [-12.94, 3.13, 19.64], [-12.39, 4.9, 19.71], [-12.4, 2.19, 21.14], [-12.94, 0.42, 21.2], [0.02, 2.24, 21.2], [-14.81, 0.35, 21.31], [-12.23, 5.08, 22.72], [-12.85, 3.2, 22.93], [-10.35, 5.01, 22.91], [-14.94, 3.26, 22.93], [-14.96, 0.52, 24.33], [-10.4, 2.33, 24.73], [-13.02, 0.83, 24.07], [-12.28, 2.43, 24.67], [-12.82, 1.92, 35.62], [-15.41, 3.73, 31.33], [-12.24, 4.58, 26.61], [-2.45, 0.11, 35.62], [-5.04, 1.92, 31.33], [-2.98, 4.19, 26.66], [-7.64, 3.73, 35.62], [-10.23, 0.11, 31.33], [-7.92, 4.16, 26.65]], "largest_force_eV_per_A": 0.032}, "notes_on_the_results": {"warnings": ["The joined cell has rearranged, moving an atom of Cs in Cs by 2.8 Å, and another search could end elsewhere."]}, "run_times": ["structure search with the learned potential PET-MAD and D3 (153 atoms): 489 s on 16 vCPUs (AMD EPYC).", "r²SCAN+rVV10 potentials and edges of a bulk crystal in our DFT code (16 atoms): 10 s on 16 vCPUs (AMD EPYC).", "HSE06 band edges of a bulk crystal in our DFT code (16 atoms): 16 s on 16 vCPUs (AMD EPYC).", "r²SCAN+rVV10 relaxation of a slab in our DFT code, 5 runs (9 to 153 atoms): 26 to 4,327 s each on 16 vCPUs (AMD EPYC, Intel Xeon).", "r²SCAN+rVV10 single point of a slab in our DFT code, 3 runs (9 to 153 atoms): 20 to 1,496 s each on 16 vCPUs (AMD EPYC, Intel Xeon).", "r²SCAN+rVV10 relaxation of a slab in our DFT code, 2 runs (144 atoms): 196 to 201 s each on 16 vCPUs (Intel Xeon).", "r²SCAN+rVV10 single point of a slab in our DFT code, 2 runs (144 atoms): 118 to 141 s each on 16 vCPUs (AMD EPYC)."]}